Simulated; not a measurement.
{"series": "Core-level shifts of the host's atoms around a guest on a site of C next to a vacancy of C in diamond", "what_changes": "the guest and the charge, and with them at times the shape or the kind of site", "about": "These values are gathered from the members' own records, and the series may have further members that aren't given here. A pair of members is compared in the methods that have both. The methods disagree on it if two put it in opposite orders, each by more than any stated margin, and it's otherwise too close to tell if one is within that margin. Signs are counted likewise. A percentage is null where the mean size is within the margin. Agreement between methods doesn't show that they're right.", "quantities": [{"quantity": "the C 1s shift of the defect's own C, or else of the one whose bonds it changes most, or if our count of bonds finds none, of the one within 5.5 Å that has the largest initial-state shift, against its own site in the perfect crystal (or, if it's on none, the mean of the sites), in eV", "methods_and_checks": ["Each is a ΔSCF shift in VASP, with a whole core hole, on r²SCAN's structure in a cell of 216 sites, and is positive for a higher binding energy. A small v is a vacancy. This method missed its lab check: r²SCAN's shifts of hosts' atoms were a mean 56% off those measured for the same bonds at surfaces, at interfaces and in films, mostly too large at charged defects and too small at neutral ones, and its shifts of guests were 89% off. That of Si–H in silicon had the wrong sign, and no metal's line was checked. With one k-point, atoms that should be alike beside a deep defect in silicon can differ in their places and shifts, and the most shifted of them is the one given. This host has shown the same error."], "members": [{"member": "Al_C–v_C(-3)", "note": "The C is on or near a site of its own, 2.0 Å from the nearest part of the defect, and has 3 C at 1.51 to 1.52 Å and 1 Al at 2.00 Å.", "r²SCAN": -4.84, "HSE06": -4.94, "PBEsol": -4.74}, {"member": "As_C–v_C(-1)", "note": "The C is on or near a site of its own, 2.0 Å from the nearest part of the defect, and has 3 C at 1.51 to 1.55 Å and 1 As at 1.99 Å.", "r²SCAN": -2.26, "HSE06": -2.3, "PBEsol": -2.22}, {"member": "B_C–v_C(+1)", "note": "The C is on or near a site of its own, 1.5 Å from the nearest part of the defect, and has 3 C at 1.53 to 1.56 Å and 1 B at 1.54 Å. Another C's initial-state shift in r²SCAN is the other way, +1.52 eV against this one's -0.40.", "r²SCAN": -0.39, "HSE06": -0.39, "PBEsol": -0.38}, {"member": "Ge_C–v_C(-2)", "note": "The C is on or near a site of its own, 2.0 Å from the nearest part of the defect, and has 3 C at 1.51 to 1.53 Å and 1 Ge at 2.00 Å.", "r²SCAN": -3.57, "HSE06": -3.65, "PBEsol": -3.5}, {"member": "N_C–v_C(+1)", "note": "The C is on or near a site of its own, 1.5 Å from the nearest part of the defect, and has 1 N at 1.48 Å and 3 C at 1.53 to 1.55 Å.", "r²SCAN": 1.3, "HSE06": 1.34, "PBEsol": 1.28}, {"member": "O_C–v_C(+2)", "note": "The C is on or near a site of its own, 1.6 Å from the nearest part of the defect, and has 3 C at 1.52 to 1.53 Å and 1 O at 1.56 Å.", "r²SCAN": 3.25, "HSE06": 3.45, "PBEsol": 3.14}, {"member": "S_C–v_C(-2)", "note": "The C is on or near a site of its own, 2.0 Å from the nearest part of the defect, and has 3 C at 1.51 to 1.52 Å and 1 S at 2.00 Å.", "r²SCAN": -3.42, "HSE06": -3.52, "PBEsol": -3.33}, {"member": "S_C–v_C(0)", "note": "The C is on or near a site of its own, 1.9 Å from the nearest part of the defect, and has 3 C at 1.51 to 1.57 Å and 1 S at 1.95 Å.", "r²SCAN": -0.82, "HSE06": -0.81, "PBEsol": -0.79}, {"member": "Si_C–v_C(-2)", "note": "The C is on or near a site of its own, 2.0 Å from the nearest part of the defect, and has 3 C at 1.51 to 1.55 Å and 1 Si at 1.96 Å.", "r²SCAN": -3.45, "HSE06": -3.51, "PBEsol": -3.38}, {"member": "Sn_C–v_C(-2)", "note": "The C is on or near a site of its own, 2.1 Å from the nearest part of the defect, and has 3 C at 1.51 Å and 1 Sn at 2.09 Å.", "r²SCAN": -3.76, "HSE06": -3.85, "PBEsol": -3.66}], "agreement": {"margin": 0.1, "all methods": {"on_each_member's_sign": {"agree": 10, "disagree": 0}, "on_each_pair's_order": {"agree": 44, "disagree": 0, "too_close_to_tell": 1}}, "HSE06 against r²SCAN": {"on_each_member's_sign": {"agree": 10, "disagree": 0}, "on_each_pair's_order": {"agree": 44, "disagree": 0, "too_close_to_tell": 1}, "mean_difference": -0.022, "mean_absolute_difference_as_percent_of_the_mean_size": 2.7, "mean_absolute_difference_in_changes_between_members_as_percent_of_their_mean_size": 3.3}, "PBEsol against r²SCAN": {"on_each_member's_sign": {"agree": 10, "disagree": 0}, "on_each_pair's_order": {"agree": 44, "disagree": 0, "too_close_to_tell": 1}, "mean_difference": 0.038, "mean_absolute_difference_as_percent_of_the_mean_size": 2.4, "mean_absolute_difference_in_changes_between_members_as_percent_of_their_mean_size": 2.5}}}]}